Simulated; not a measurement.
{"formula": "Cs3(HPO4)(H2PO4)", "space_group": "Cm", "property": "effective masses", "method": {"name": "r²SCAN without spin–orbit coupling or phonons, as the bare bands' conductivity masses, averaged over each edge's carriers at 300 K", "program": "The DFT code and BoltzTraP2 26.3.1", "known_error": "We have no test on bands as narrow as its holes', whose masses depend strongly on the functional, and whose real carriers often hop as small polarons, while in our tests the electrons' masses of 12 semiconductors were 8% off HSE06's."}, "notes": ["A carrier's mass is the harmonic mean over directions.", "The distance to the next band is the least at one k-point, among the states within 0.1 eV of the edge.", "A density-of-states mass gives the effective density of states at 300 K, and can lie under the conductivity mass where a band isn't parabolic.", "Values are capped at 50 mₑ. A heavier mass is only rough, and the interpolation's noise can make it far too light.", "The remaining notes are on the crystal's structure and ground state.", "The gap in r²SCAN is typically 20 to 30% too narrow, by our tests."], "structure": {"cell": {"a": 11.197, "b": 6.379, "c": 7.787, "beta": 109.35}, "sites": [["Cs", "2a", 0, 0, 0], ["Cs", "2a", 0.2285, 0, 0.6188], ["Cs", "2a", 0.4668, 0, 0.2817], ["H", "2a", 0.7575, 0, 0.6194], ["H", "4b", 0.2274, 0.2994, 0.1009], ["P", "2a", 0.6339, 0, 0.8651], ["P", "2a", 0.8217, 0, 0.3794], ["O", "2a", 0.5089, 0, 0.8971], ["O", "2a", 0.6328, 0, 0.6709], ["O", "2a", 0.8397, 0, 0.5929], ["O", "2a", 0.9525, 0, 0.3636], ["O", "4b", 0.2162, 0.3015, 0.9623], ["O", "4b", 0.2447, 0.3018, 0.2976]], "relaxed_in": "r²SCAN", "starting_structure": "a guess, made by putting other elements into another crystal's structure, and relaxing or resizing it with learned potentials"}, "values": {"electron_mass_mₑ": 0.46, "electron_masses_by_direction_mₑ": {"at 15° from [10−1]": 0.43, "along b": 0.47, "at 6° from [101]": 0.49}, "electron_density_of_states_mass_mₑ": 0.46, "effective_density_of_conduction_states_at_300_K_per_cm3": 7.8e+18, "conduction_bottom_at": "Γ", "distance_to_the_next_conduction_band_eV": 1.2, "hole_mass_mₑ": 26, "hole_masses_by_direction_mₑ": {"along a": 16, "along b": 21, "normal to the ab plane": "over 50"}, "hole_density_of_states_mass_mₑ": 15, "effective_density_of_valence_states_at_300_K_per_cm3": 1.5e+21, "valence_top_at": "Γ", "distance_to_the_next_valence_band_eV": 0.29}, "ground_state": {"method": "r²SCAN", "program": "dft", "energy_above_hull_meV_per_atom": 0, "magnetic_order": "none"}, "notes_on_the_results": {"notes": ["Holes, whose edge lies at Γ: 15.5 mₑ along a, 20.6 along b and 14000 normal to the ab plane, with a harmonic mean of 26.5. Their density-of-states mass, with all bands and valleys, is 15.5 mₑ. At the edge's own wavevector, the next band lies 0.42 eV lower. Among the states within 0.1 eV of the edge, that vertical distance falls to about 0.29 eV."]}, "run_times": {"this_property": ["r²SCAN single point with band energies, 5 runs (16 atoms, 36 k-points): from 7 s (bands at 88 k-points) to 20 s (bands at 320 k-points) on 16 vCPUs, summing to 57 s.", "r²SCAN single point with band energies (16 atoms, 36 k-points, bands at 1 k-point): 14 s on 4 vCPUs (Intel Xeon).", "BoltzTraP2, band interpolation and Boltzmann transport (16 atoms, 4 bands, 266 irreducible k-points): 4 s on 4 vCPUs (AMD EPYC).", "Together these used 16 vCPU-minutes."]}}